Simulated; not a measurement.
{"series": "Thermal ALD on NbSi₂(10-12) with Si2H6", "what_changes": "the metal's precursor", "about": "These values are gathered from the members' own records, and the series may have further members that aren't given here. A pair of members is compared in the methods that have both. The methods disagree on it if two put it in opposite orders, each by more than any stated margin, and it's otherwise too close to tell if one is within that margin. Signs are counted likewise. A percentage is null where the mean size is within the margin. Agreement between methods doesn't show that they're right.", "quantities": [{"quantity": "the lowest temperature at which the film grows, limited or not, in K", "methods_and_checks": ["Our own mean-field simulations of thermal ALD on one face of the film, every 25 °C from 50 to 650 °C, with rate constants from plane-wave DFT: rev-vdW-DF2's structures and vibrations, and each functional's single points. The model has only the film's own surface and buries free carbon only where a quantity says so, so it can miss the decomposition that ends a real window. It assumes that by-products never return, so that an uphill cycle can run, that a dose of Si or B limits itself, and that just one layer of a compound film can react in a cycle, and mixes freely. It also assumes that H and a co-reactant's own species don't crowd the precursor's, though in DFT's layers they do. Many windows rest on that, so a note gives rev-vdW-DF2's value with shared crowding where it differs. Each cycle has its own list of steps, whose choice can change a carbon-bearing precursor's growth hundreds of times, and decide whether there is any. A full layer can jam, since a step's products need their whole size in it, which can give a false lack of growth. Growth can be very sensitive to those sizes: making one residue 7% smaller cut one cycle's a hundredfold, and giving fragments that differ only in H their own sizes, in place of one, moved some onsets by over 200 K, in several functionals alike. Growth counts as the film's where it's near its composition, the precursor doesn't go on depositing with its residues, and no one foreign solid stays favoured, with over one atom a nm² of its foreign elements on the face, through all the doses (in unlimited growth, the precursor's) of the last cycle, or of most of the last ones where they swing. One usually is after some dose, so a real film may be impure. Growth doesn't count as self-limited where a longer dose of the precursor, or of a co-reactant with Al or Zn, was found to raise the deposit steeply, to several layers. All four functionals put every checked deposition from a halide, a carbonyl or RuO4 too far uphill, by about half of its enthalpy's mean size, so a lack of growth, or etching, may be false even where they agree. This model missed our pass mark against published processes (70% of each outcome right, and temperatures within 50 K, better than guessing their median and 75% in order). So did an earlier version, whose cases guided its changes. It ran at its own doses, on flat faces, and is fitted to no case, but wasn't built blind to any. Growth counted, self-limited or not, at any temperature that the paper tried, unless one foreign solid stayed favoured. The figures are rev-vdW-DF2's. Its new cases are too few for a pass. Of 6 processes that grew the metal, it grew it in 3, but all of those are just old cases with one more dose. In 6 that grew an oxide or a nitride, it grew no metal, but nothing else either. For 7 precursors, its temperatures of decomposition were a mean 219 K from the published ones (42% of the absolute temperature; +162 K with its sign), or 120 K (23%; +40 K) if their carbon can become graphite, against 85 K for guessing their median. Many of the published ones are only upper bounds, and one is disputed. On the old cases, which are no test of the changes, it grew the metal in 19 of the 24 that did (RPBE in 4, and rev-vdW-DF2 in 2 if every adsorbate crowds every other), and wrongly in 3 of the 11 that didn't. It was off by 78 K (16%; +58 K) in 18 lowest reported temperatures of growth, against 47 K for guessing, and by 267 K (50%; +255 K) in 8 of decomposition, or 126 K (24%; +37 K) with graphite, against 86 K. Temperatures outside 50 to 650 °C count as those ends, and without graphite 9 of the 15 precursors didn't decompose below 650 °C. Most of the processes that grew the metal burn the ligands of Ru, Rh or Ir, and none confirms the model's growth from a chloride, or of a silicide or an aluminide. The model also missed our pass mark on published processes for Co, Cu, Ni, Pt, W and four nitrides, with no silicide or aluminide among them. They were listed beforehand, but the model was then changed after runs on closely related cycles, and a few weren't calculated. In rev-vdW-DF2 it grew the metal in 13 of 15 that did (7 if every adsorbate crowds every other, and 4 in RPBE), though two of those were only a Cu precursor's own decomposition. The count stayed at 13 until more of nitrogen's steps were added, which made it 14, but that came after these results had been seen, so the gain is no test. It grew the metal in just 2 of 12 more that had been set aside as poorer tests. It grew a conducting nitride in 2 of 10 that did, and only from 450 °C. Of 28 that gave an oxide, another nitride or nothing, it wrongly grew the conductor in 11 (4 with that crowding), and nothing in 14. With O₂ or O₃ as the only co-reactant, all 12 processes of Co, Cu, Ni and W really gave oxides, but it gave the metal in 7. It was off by a mean 122 K (23% of the absolute temperature; +89 K with its sign) in 11 lowest reported temperatures of growth, most of all on the nitrides, against 79 K for guessing their median. In 11 temperatures of decomposition, many only bounds and none on Cu or Ni, it was off by 264 K (51%; +264 K), or 135 K (26%; +84 K) with graphite, against 66 K. Those figures count as 650 °C the 2 that didn't grow below that, and the 7 that didn't decompose (1 with graphite)."], "members": [{"member": "Nb(CH3)3Cl2", "note": "None up to 923 K in rev-vdW-DF2, r²SCAN+rVV10, optB88-vdW and RPBE. The cycles already deposit from 548 K in rev-vdW-DF2 (solid C), 623 K in r²SCAN+rVV10 (solid SiC) and 573 K in optB88-vdW (solid C), and only the favouring of that solid keeps this from counting. How much of it would form wasn't calculated. Any metal from the precursor by itself grows at this compound face's rates, though it would soon cover the face, so such growth may be false. The precursor's carbon has no sink in the model's main runs, so any that stays shuts the face, and limits the growth by assumption. A lack of deposition by the precursor alone, or a window's upper end, is therefore no sign that it's stable. In the other limit, if its carbon can also become graphite with no barrier, which may be too easy, the precursor alone first goes on depositing at 300 °C in rev-vdW-DF2. Near or below the simulated amounts of Si*, DFT's layers rebuild the face or react, so their saturation is unsure, and a real face may go on reacting."}, {"member": "Nb(CH3O)5", "note": "None up to 923 K in rev-vdW-DF2, r²SCAN+rVV10, optB88-vdW and RPBE. The cycles already deposit from 398 K in r²SCAN+rVV10 (solid SiC), and only the favouring of that solid keeps this from counting. How much of it would form wasn't calculated. The precursor's carbon has no sink in the model's main runs, so any that stays shuts the face, and limits the growth by assumption. A lack of deposition by the precursor alone, or a window's upper end, is therefore no sign that it's stable. In the other limit, if its carbon can also become graphite with no barrier, which may be too easy, the precursor alone still stops up to 650 °C in rev-vdW-DF2. Other residues, or fragments that don't reach bare C, can still shut the face, so that is no sign of stability either. Near or below the simulated amounts of O* and Si*, DFT's layers rebuild the face or react, so their saturation is unsure, and a real face may go on reacting."}, {"member": "Nb(N(CH3)2)5", "note": "None up to 923 K in rev-vdW-DF2, r²SCAN+rVV10, optB88-vdW and RPBE. The cycles already deposit from 798 K in r²SCAN+rVV10 (solid SiC), and only the favouring of that solid keeps this from counting. How much of it would form wasn't calculated. Any metal from the precursor by itself grows at this compound face's rates, though it would soon cover the face, so such growth may be false. The precursor's carbon has no sink in the model's main runs, so any that stays shuts the face, and limits the growth by assumption. A lack of deposition by the precursor alone, or a window's upper end, is therefore no sign that it's stable. In the other limit, if its carbon can also become graphite with no barrier, which may be too easy, the precursor alone first goes on depositing at 475 °C in rev-vdW-DF2. Near or below the simulated amounts of NH*, N* and Si*, DFT's layers rebuild the face or react, so their saturation is unsure, and a real face may go on reacting."}, {"member": "NbBr5", "note": "None up to 923 K in rev-vdW-DF2, r²SCAN+rVV10, optB88-vdW and RPBE. That rate is an upper bound, and the pressure can be several powers of ten off, so any etching, onset or end of growth there is unsure. Such swings need the model's uniform layer, and may not be real. In rev-vdW-DF2 at 175 to 400 °C a dose converts or removes nearly all of the main solid in the one layer within reach, so with a deeper reach it might go on. Near or below the simulated amounts of Br* and Si*, DFT's layers rebuild the face or react, so their saturation is unsure, and a real face may go on reacting."}, {"member": "NbCl5", "note": "None up to 923 K in rev-vdW-DF2, r²SCAN+rVV10 and optB88-vdW. With shared crowding, 523 K. That rate is an upper bound, and the pressure can be several powers of ten off, so any etching, onset or end of growth there is unsure. Whether the film grows up to 400 °C in rev-vdW-DF2 is reversed if a metal atom can join or leave the film with one halogen, as at a kink. In rev-vdW-DF2 at 200 to 400 °C a dose converts or removes nearly all of the main solid in the one layer within reach, so with a deeper reach it might go on. Near or below the simulated amounts of Cl* and Si*, DFT's layers rebuild the face or react, so their saturation is unsure, and a real face may go on reacting.", "RPBE": 473.0}, {"member": "NbCp(CO)4", "note": "None up to 923 K in rev-vdW-DF2, r²SCAN+rVV10, optB88-vdW and RPBE. The precursor's carbon has no sink in the model's main runs, so any that stays shuts the face, and limits the growth by assumption. A lack of deposition by the precursor alone, or a window's upper end, is therefore no sign that it's stable. In the other limit, if its carbon can also become graphite with no barrier, which may be too easy, the precursor alone first goes on depositing at 650 °C in rev-vdW-DF2. Near or below the simulated amounts of Nb(Cp)* and Si*, DFT's layers rebuild the face or react, so their saturation is unsure, and a real face may go on reacting."}, {"member": "NbF5", "note": "None up to 923 K in RPBE. Perhaps lower in optB88-vdW. With shared crowding, 348 K. In rev-vdW-DF2 at 150 to 400 °C a dose converts or removes nearly all of the main solid in the one layer within reach, so with a deeper reach it might go on. Near or below the simulated amounts of H* and Si*, DFT's layers rebuild the face or react, so their saturation is unsure, and a real face may go on reacting.", "rev-vdW-DF2": 398.0, "r²SCAN+rVV10": 423.0, "optB88-vdW": 323.0}, {"member": "NbH3Cp2", "note": "None up to 923 K in rev-vdW-DF2, r²SCAN+rVV10, optB88-vdW and RPBE. The precursor's carbon has no sink in the model's main runs, so any that stays shuts the face, and limits the growth by assumption. A lack of deposition by the precursor alone, or a window's upper end, is therefore no sign that it's stable. In the other limit, if its carbon can also become graphite with no barrier, which may be too easy, the precursor alone first goes on depositing at 625 °C in rev-vdW-DF2. Near or below the simulated amounts of Nb(Cp)* and Si*, DFT's layers rebuild the face or react, so their saturation is unsure, and a real face may go on reacting."}, {"member": "NbI5", "note": "None up to 923 K in r²SCAN+rVV10 and RPBE. With shared crowding, none. NbI4 leaves as fast as its vapour pressure in the model allows at 75 to 150 °C in rev-vdW-DF2; 75 to 125 °C in r²SCAN+rVV10; 125 to 200 °C in optB88-vdW. That rate is an upper bound, and the pressure can be several powers of ten off, so any etching, onset or end of growth there is unsure. In rev-vdW-DF2 NbI5's dose is over 10,000 times its vapour pressure at 50 to 75 °C, so it would probably just condense there. The model doesn't let it, so any growth there may be false. In rev-vdW-DF2 at 150 to 400 °C a dose converts or removes nearly all of the main solid in the one layer within reach, so with a deeper reach it might go on. Near or below the simulated amounts of H*, I* and Si*, DFT's layers rebuild the face or react, so their saturation is unsure, and a real face may go on reacting.", "rev-vdW-DF2": 373.0, "optB88-vdW": 373.0}], "agreement": {"margin": 25.0, "all methods but RPBE": {"on_each_member's_sign": {"agree": 2, "disagree": 0}, "on_each_pair's_order": {"agree": 0, "disagree": 0, "too_close_to_tell": 1}}, "all methods": {"on_each_member's_sign": {"agree": 2, "disagree": 0}, "on_each_pair's_order": {"agree": 0, "disagree": 0, "too_close_to_tell": 1}}, "optB88-vdW against rev-vdW-DF2": {"on_each_member's_sign": {"agree": 2, "disagree": 0}, "on_each_pair's_order": {"agree": 0, "disagree": 0, "too_close_to_tell": 1}, "mean_difference": -37.5, "mean_absolute_difference_as_percent_of_the_mean_size": 9.7, "mean_absolute_difference_in_changes_between_members_as_percent_of_their_mean_size": null}}}, {"quantity": "the lowest temperature at which the precursor by itself goes on depositing its metal, or a carbide, nitride, oxide or phosphide of it, in K", "methods_and_checks": ["Our own mean-field simulations of thermal ALD on one face of the film, every 25 °C from 50 to 650 °C, with rate constants from plane-wave DFT: rev-vdW-DF2's structures and vibrations, and each functional's single points. The model has only the film's own surface and buries free carbon only where a quantity says so, so it can miss the decomposition that ends a real window. It assumes that by-products never return, so that an uphill cycle can run, that a dose of Si or B limits itself, and that just one layer of a compound film can react in a cycle, and mixes freely. It also assumes that H and a co-reactant's own species don't crowd the precursor's, though in DFT's layers they do. Many windows rest on that, so a note gives rev-vdW-DF2's value with shared crowding where it differs. Each cycle has its own list of steps, whose choice can change a carbon-bearing precursor's growth hundreds of times, and decide whether there is any. A full layer can jam, since a step's products need their whole size in it, which can give a false lack of growth. Growth can be very sensitive to those sizes: making one residue 7% smaller cut one cycle's a hundredfold, and giving fragments that differ only in H their own sizes, in place of one, moved some onsets by over 200 K, in several functionals alike. Growth counts as the film's where it's near its composition, the precursor doesn't go on depositing with its residues, and no one foreign solid stays favoured, with over one atom a nm² of its foreign elements on the face, through all the doses (in unlimited growth, the precursor's) of the last cycle, or of most of the last ones where they swing. One usually is after some dose, so a real film may be impure. Growth doesn't count as self-limited where a longer dose of the precursor, or of a co-reactant with Al or Zn, was found to raise the deposit steeply, to several layers. All four functionals put every checked deposition from a halide, a carbonyl or RuO4 too far uphill, by about half of its enthalpy's mean size, so a lack of growth, or etching, may be false even where they agree. This model missed our pass mark against published processes (70% of each outcome right, and temperatures within 50 K, better than guessing their median and 75% in order). So did an earlier version, whose cases guided its changes. It ran at its own doses, on flat faces, and is fitted to no case, but wasn't built blind to any. Growth counted, self-limited or not, at any temperature that the paper tried, unless one foreign solid stayed favoured. The figures are rev-vdW-DF2's. Its new cases are too few for a pass. Of 6 processes that grew the metal, it grew it in 3, but all of those are just old cases with one more dose. In 6 that grew an oxide or a nitride, it grew no metal, but nothing else either. For 7 precursors, its temperatures of decomposition were a mean 219 K from the published ones (42% of the absolute temperature; +162 K with its sign), or 120 K (23%; +40 K) if their carbon can become graphite, against 85 K for guessing their median. Many of the published ones are only upper bounds, and one is disputed. On the old cases, which are no test of the changes, it grew the metal in 19 of the 24 that did (RPBE in 4, and rev-vdW-DF2 in 2 if every adsorbate crowds every other), and wrongly in 3 of the 11 that didn't. It was off by 78 K (16%; +58 K) in 18 lowest reported temperatures of growth, against 47 K for guessing, and by 267 K (50%; +255 K) in 8 of decomposition, or 126 K (24%; +37 K) with graphite, against 86 K. Temperatures outside 50 to 650 °C count as those ends, and without graphite 9 of the 15 precursors didn't decompose below 650 °C. Most of the processes that grew the metal burn the ligands of Ru, Rh or Ir, and none confirms the model's growth from a chloride, or of a silicide or an aluminide. The model also missed our pass mark on published processes for Co, Cu, Ni, Pt, W and four nitrides, with no silicide or aluminide among them. They were listed beforehand, but the model was then changed after runs on closely related cycles, and a few weren't calculated. In rev-vdW-DF2 it grew the metal in 13 of 15 that did (7 if every adsorbate crowds every other, and 4 in RPBE), though two of those were only a Cu precursor's own decomposition. The count stayed at 13 until more of nitrogen's steps were added, which made it 14, but that came after these results had been seen, so the gain is no test. It grew the metal in just 2 of 12 more that had been set aside as poorer tests. It grew a conducting nitride in 2 of 10 that did, and only from 450 °C. Of 28 that gave an oxide, another nitride or nothing, it wrongly grew the conductor in 11 (4 with that crowding), and nothing in 14. With O₂ or O₃ as the only co-reactant, all 12 processes of Co, Cu, Ni and W really gave oxides, but it gave the metal in 7. It was off by a mean 122 K (23% of the absolute temperature; +89 K with its sign) in 11 lowest reported temperatures of growth, most of all on the nitrides, against 79 K for guessing their median. In 11 temperatures of decomposition, many only bounds and none on Cu or Ni, it was off by 264 K (51%; +264 K), or 135 K (26%; +84 K) with graphite, against 66 K. Those figures count as 650 °C the 2 that didn't grow below that, and the 7 that didn't decompose (1 with graphite)."], "members": [{"member": "Nb(CH3)3Cl2", "note": "No temperature can be given in RPBE. With shared crowding, 573 K. Any metal from the precursor by itself grows at this compound face's rates, though it would soon cover the face, so such growth may be false. The precursor's carbon has no sink in the model's main runs, so any that stays shuts the face, and limits the growth by assumption. A lack of deposition by the precursor alone, or a window's upper end, is therefore no sign that it's stable. In the other limit, if its carbon can also become graphite with no barrier, which may be too easy, the precursor alone first goes on depositing at 300 °C in rev-vdW-DF2.", "rev-vdW-DF2": 598.0, "r²SCAN+rVV10": 673.0, "optB88-vdW": 623.0}, {"member": "Nb(CH3O)5", "note": "No temperature can be given in rev-vdW-DF2, r²SCAN+rVV10, optB88-vdW and RPBE. The precursor's carbon has no sink in the model's main runs, so any that stays shuts the face, and limits the growth by assumption. A lack of deposition by the precursor alone, or a window's upper end, is therefore no sign that it's stable. In the other limit, if its carbon can also become graphite with no barrier, which may be too easy, the precursor alone still stops up to 650 °C in rev-vdW-DF2. Other residues, or fragments that don't reach bare C, can still shut the face, so that is no sign of stability either. Near or below the simulated amounts of O*, DFT's layers rebuild the face or react, so their saturation is unsure, and a real face may go on reacting."}, {"member": "Nb(N(CH3)2)5", "note": "No temperature can be given in RPBE. With shared crowding, 723 K. Any metal from the precursor by itself grows at this compound face's rates, though it would soon cover the face, so such growth may be false. The precursor's carbon has no sink in the model's main runs, so any that stays shuts the face, and limits the growth by assumption. A lack of deposition by the precursor alone, or a window's upper end, is therefore no sign that it's stable. In the other limit, if its carbon can also become graphite with no barrier, which may be too easy, the precursor alone first goes on depositing at 475 °C in rev-vdW-DF2. Near or below the simulated amounts of NH* and N*, DFT's layers rebuild the face or react, so their saturation is unsure, and a real face may go on reacting.", "rev-vdW-DF2": 748.0, "r²SCAN+rVV10": 698.0, "optB88-vdW": 673.0}, {"member": "NbBr5", "note": "None up to 923 K in rev-vdW-DF2, r²SCAN+rVV10, optB88-vdW and RPBE. That rate is an upper bound, and the pressure can be several powers of ten off, so any etching, onset or end of growth there is unsure. Near or below the simulated amounts of Br*, DFT's layers rebuild the face or react, so their saturation is unsure, and a real face may go on reacting."}, {"member": "NbCl5", "note": "None up to 923 K in rev-vdW-DF2, r²SCAN+rVV10, optB88-vdW and RPBE. That rate is an upper bound, and the pressure can be several powers of ten off, so any etching, onset or end of growth there is unsure. Near or below the simulated amounts of Cl*, DFT's layers rebuild the face or react, so their saturation is unsure, and a real face may go on reacting."}, {"member": "NbCp(CO)4", "note": "No temperature can be given in rev-vdW-DF2, r²SCAN+rVV10, optB88-vdW and RPBE. The precursor's carbon has no sink in the model's main runs, so any that stays shuts the face, and limits the growth by assumption. A lack of deposition by the precursor alone, or a window's upper end, is therefore no sign that it's stable. In the other limit, if its carbon can also become graphite with no barrier, which may be too easy, the precursor alone first goes on depositing at 650 °C in rev-vdW-DF2. Near or below the simulated amounts of Nb(Cp)*, DFT's layers rebuild the face or react, so their saturation is unsure, and a real face may go on reacting."}, {"member": "NbF5", "note": "None up to 923 K in rev-vdW-DF2, r²SCAN+rVV10, optB88-vdW and RPBE."}, {"member": "NbH3Cp2", "note": "No temperature can be given in rev-vdW-DF2, r²SCAN+rVV10, optB88-vdW and RPBE. The precursor's carbon has no sink in the model's main runs, so any that stays shuts the face, and limits the growth by assumption. A lack of deposition by the precursor alone, or a window's upper end, is therefore no sign that it's stable. In the other limit, if its carbon can also become graphite with no barrier, which may be too easy, the precursor alone first goes on depositing at 625 °C in rev-vdW-DF2. Near or below the simulated amounts of Nb(Cp)*, DFT's layers rebuild the face or react, so their saturation is unsure, and a real face may go on reacting."}, {"member": "NbI5", "note": "None up to 923 K in rev-vdW-DF2, r²SCAN+rVV10, optB88-vdW and RPBE. NbI4 leaves as fast as its vapour pressure in the model allows at 75 °C in rev-vdW-DF2; 75 °C in r²SCAN+rVV10; 125 °C in optB88-vdW. That rate is an upper bound, and the pressure can be several powers of ten off, so any etching, onset or end of growth there is unsure. In rev-vdW-DF2 NbI5's dose is over 10,000 times its vapour pressure at 50 to 75 °C, so it would probably just condense there. The model doesn't let it, so any growth there may be false. Near or below the simulated amounts of I*, DFT's layers rebuild the face or react, so their saturation is unsure, and a real face may go on reacting."}], "agreement": {"margin": 25.0, "all methods": {"on_each_member's_sign": {"agree": 2, "disagree": 0}, "on_each_pair's_order": {"agree": 0, "disagree": 0, "too_close_to_tell": 1}}, "r²SCAN+rVV10 against rev-vdW-DF2": {"on_each_member's_sign": {"agree": 2, "disagree": 0}, "on_each_pair's_order": {"agree": 0, "disagree": 0, "too_close_to_tell": 1}, "mean_difference": 12.5, "mean_absolute_difference_as_percent_of_the_mean_size": 9.3, "mean_absolute_difference_in_changes_between_members_as_percent_of_their_mean_size": 83.3}, "optB88-vdW against rev-vdW-DF2": {"on_each_member's_sign": {"agree": 2, "disagree": 0}, "on_each_pair's_order": {"agree": 1, "disagree": 0}, "mean_difference": -25.0, "mean_absolute_difference_as_percent_of_the_mean_size": 7.4, "mean_absolute_difference_in_changes_between_members_as_percent_of_their_mean_size": 66.7}}}, {"quantity": "the lowest temperature at which one dose of the precursor by itself leaves a C atom a nm² in broken ligands, in K", "methods_and_checks": ["Our own mean-field simulations of thermal ALD on one face of the film, every 25 °C from 50 to 650 °C, with rate constants from plane-wave DFT: rev-vdW-DF2's structures and vibrations, and each functional's single points. The model has only the film's own surface and buries free carbon only where a quantity says so, so it can miss the decomposition that ends a real window. It assumes that by-products never return, so that an uphill cycle can run, that a dose of Si or B limits itself, and that just one layer of a compound film can react in a cycle, and mixes freely. It also assumes that H and a co-reactant's own species don't crowd the precursor's, though in DFT's layers they do. Many windows rest on that, so a note gives rev-vdW-DF2's value with shared crowding where it differs. Each cycle has its own list of steps, whose choice can change a carbon-bearing precursor's growth hundreds of times, and decide whether there is any. A full layer can jam, since a step's products need their whole size in it, which can give a false lack of growth. Growth can be very sensitive to those sizes: making one residue 7% smaller cut one cycle's a hundredfold, and giving fragments that differ only in H their own sizes, in place of one, moved some onsets by over 200 K, in several functionals alike. Growth counts as the film's where it's near its composition, the precursor doesn't go on depositing with its residues, and no one foreign solid stays favoured, with over one atom a nm² of its foreign elements on the face, through all the doses (in unlimited growth, the precursor's) of the last cycle, or of most of the last ones where they swing. One usually is after some dose, so a real film may be impure. Growth doesn't count as self-limited where a longer dose of the precursor, or of a co-reactant with Al or Zn, was found to raise the deposit steeply, to several layers. All four functionals put every checked deposition from a halide, a carbonyl or RuO4 too far uphill, by about half of its enthalpy's mean size, so a lack of growth, or etching, may be false even where they agree. This model missed our pass mark against published processes (70% of each outcome right, and temperatures within 50 K, better than guessing their median and 75% in order). So did an earlier version, whose cases guided its changes. It ran at its own doses, on flat faces, and is fitted to no case, but wasn't built blind to any. Growth counted, self-limited or not, at any temperature that the paper tried, unless one foreign solid stayed favoured. The figures are rev-vdW-DF2's. Its new cases are too few for a pass. Of 6 processes that grew the metal, it grew it in 3, but all of those are just old cases with one more dose. In 6 that grew an oxide or a nitride, it grew no metal, but nothing else either. For 7 precursors, its temperatures of decomposition were a mean 219 K from the published ones (42% of the absolute temperature; +162 K with its sign), or 120 K (23%; +40 K) if their carbon can become graphite, against 85 K for guessing their median. Many of the published ones are only upper bounds, and one is disputed. On the old cases, which are no test of the changes, it grew the metal in 19 of the 24 that did (RPBE in 4, and rev-vdW-DF2 in 2 if every adsorbate crowds every other), and wrongly in 3 of the 11 that didn't. It was off by 78 K (16%; +58 K) in 18 lowest reported temperatures of growth, against 47 K for guessing, and by 267 K (50%; +255 K) in 8 of decomposition, or 126 K (24%; +37 K) with graphite, against 86 K. Temperatures outside 50 to 650 °C count as those ends, and without graphite 9 of the 15 precursors didn't decompose below 650 °C. Most of the processes that grew the metal burn the ligands of Ru, Rh or Ir, and none confirms the model's growth from a chloride, or of a silicide or an aluminide. The model also missed our pass mark on published processes for Co, Cu, Ni, Pt, W and four nitrides, with no silicide or aluminide among them. They were listed beforehand, but the model was then changed after runs on closely related cycles, and a few weren't calculated. In rev-vdW-DF2 it grew the metal in 13 of 15 that did (7 if every adsorbate crowds every other, and 4 in RPBE), though two of those were only a Cu precursor's own decomposition. The count stayed at 13 until more of nitrogen's steps were added, which made it 14, but that came after these results had been seen, so the gain is no test. It grew the metal in just 2 of 12 more that had been set aside as poorer tests. It grew a conducting nitride in 2 of 10 that did, and only from 450 °C. Of 28 that gave an oxide, another nitride or nothing, it wrongly grew the conductor in 11 (4 with that crowding), and nothing in 14. With O₂ or O₃ as the only co-reactant, all 12 processes of Co, Cu, Ni and W really gave oxides, but it gave the metal in 7. It was off by a mean 122 K (23% of the absolute temperature; +89 K with its sign) in 11 lowest reported temperatures of growth, most of all on the nitrides, against 79 K for guessing their median. In 11 temperatures of decomposition, many only bounds and none on Cu or Ni, it was off by 264 K (51%; +264 K), or 135 K (26%; +84 K) with graphite, against 66 K. Those figures count as 650 °C the 2 that didn't grow below that, and the 7 that didn't decompose (1 with graphite)."], "members": [{"member": "Nb(CH3)3Cl2", "note": "None up to 923 K in RPBE. Perhaps lower in rev-vdW-DF2, r²SCAN+rVV10 and optB88-vdW. With shared crowding, 398 K. Any metal from the precursor by itself grows at this compound face's rates, though it would soon cover the face, so such growth may be false. The precursor's carbon has no sink in the model's main runs, so any that stays shuts the face, and limits the growth by assumption. A lack of deposition by the precursor alone, or a window's upper end, is therefore no sign that it's stable. In the other limit, if its carbon can also become graphite with no barrier, which may be too easy, the precursor alone first goes on depositing at 300 °C in rev-vdW-DF2.", "rev-vdW-DF2": 323.0, "r²SCAN+rVV10": 323.0, "optB88-vdW": 323.0}, {"member": "Nb(CH3O)5", "note": "None up to 923 K in RPBE. With shared crowding, 473 K. The precursor's carbon has no sink in the model's main runs, so any that stays shuts the face, and limits the growth by assumption. A lack of deposition by the precursor alone, or a window's upper end, is therefore no sign that it's stable. In the other limit, if its carbon can also become graphite with no barrier, which may be too easy, the precursor alone still stops up to 650 °C in rev-vdW-DF2. Other residues, or fragments that don't reach bare C, can still shut the face, so that is no sign of stability either. Near or below the simulated amounts of O*, DFT's layers rebuild the face or react, so their saturation is unsure, and a real face may go on reacting.", "rev-vdW-DF2": 348.0, "r²SCAN+rVV10": 423.0, "optB88-vdW": 348.0}, {"member": "Nb(N(CH3)2)5", "note": "None up to 923 K in RPBE. Perhaps lower in rev-vdW-DF2, r²SCAN+rVV10 and optB88-vdW. Any metal from the precursor by itself grows at this compound face's rates, though it would soon cover the face, so such growth may be false. The precursor's carbon has no sink in the model's main runs, so any that stays shuts the face, and limits the growth by assumption. A lack of deposition by the precursor alone, or a window's upper end, is therefore no sign that it's stable. In the other limit, if its carbon can also become graphite with no barrier, which may be too easy, the precursor alone first goes on depositing at 475 °C in rev-vdW-DF2. Near or below the simulated amounts of NH* and N*, DFT's layers rebuild the face or react, so their saturation is unsure, and a real face may go on reacting.", "rev-vdW-DF2": 323.0, "r²SCAN+rVV10": 323.0, "optB88-vdW": 323.0}, {"member": "NbCp(CO)4", "note": "None up to 923 K in RPBE. With shared crowding, 573 K. The precursor's carbon has no sink in the model's main runs, so any that stays shuts the face, and limits the growth by assumption. A lack of deposition by the precursor alone, or a window's upper end, is therefore no sign that it's stable. In the other limit, if its carbon can also become graphite with no barrier, which may be too easy, the precursor alone first goes on depositing at 650 °C in rev-vdW-DF2. Near or below the simulated amounts of Nb(Cp)*, DFT's layers rebuild the face or react, so their saturation is unsure, and a real face may go on reacting.", "rev-vdW-DF2": 498.0, "r²SCAN+rVV10": 548.0, "optB88-vdW": 548.0}, {"member": "NbH3Cp2", "note": "None up to 923 K in RPBE. Perhaps lower in rev-vdW-DF2, r²SCAN+rVV10 and optB88-vdW. With shared crowding, 473 K. The precursor's carbon has no sink in the model's main runs, so any that stays shuts the face, and limits the growth by assumption. A lack of deposition by the precursor alone, or a window's upper end, is therefore no sign that it's stable. In the other limit, if its carbon can also become graphite with no barrier, which may be too easy, the precursor alone first goes on depositing at 625 °C in rev-vdW-DF2. Near or below the simulated amounts of Nb(Cp)*, DFT's layers rebuild the face or react, so their saturation is unsure, and a real face may go on reacting.", "rev-vdW-DF2": 323.0, "r²SCAN+rVV10": 323.0, "optB88-vdW": 323.0}], "agreement": {"margin": 25.0, "all methods": {"on_each_member's_sign": {"agree": 5, "disagree": 0}, "on_each_pair's_order": {"agree": 4, "disagree": 0, "too_close_to_tell": 6}}, "r²SCAN+rVV10 against rev-vdW-DF2": {"on_each_member's_sign": {"agree": 5, "disagree": 0}, "on_each_pair's_order": {"agree": 4, "disagree": 0, "too_close_to_tell": 6}, "mean_difference": 25.0, "mean_absolute_difference_as_percent_of_the_mean_size": 6.9, "mean_absolute_difference_in_changes_between_members_as_percent_of_their_mean_size": 53.3}, "optB88-vdW against rev-vdW-DF2": {"on_each_member's_sign": {"agree": 5, "disagree": 0}, "on_each_pair's_order": {"agree": 4, "disagree": 0, "too_close_to_tell": 6}, "mean_difference": 10.0, "mean_absolute_difference_as_percent_of_the_mean_size": 2.8, "mean_absolute_difference_in_changes_between_members_as_percent_of_their_mean_size": 26.7}}}, {"quantity": "the lowest temperature at which the precursor by itself goes on depositing if its carbon can also become graphite with no barrier, in K", "methods_and_checks": ["Our own mean-field simulations of thermal ALD on one face of the film, every 25 °C from 50 to 650 °C, with rate constants from plane-wave DFT: rev-vdW-DF2's structures and vibrations, and each functional's single points. The model has only the film's own surface and buries free carbon only where a quantity says so, so it can miss the decomposition that ends a real window. It assumes that by-products never return, so that an uphill cycle can run, that a dose of Si or B limits itself, and that just one layer of a compound film can react in a cycle, and mixes freely. It also assumes that H and a co-reactant's own species don't crowd the precursor's, though in DFT's layers they do. Many windows rest on that, so a note gives rev-vdW-DF2's value with shared crowding where it differs. Each cycle has its own list of steps, whose choice can change a carbon-bearing precursor's growth hundreds of times, and decide whether there is any. A full layer can jam, since a step's products need their whole size in it, which can give a false lack of growth. Growth can be very sensitive to those sizes: making one residue 7% smaller cut one cycle's a hundredfold, and giving fragments that differ only in H their own sizes, in place of one, moved some onsets by over 200 K, in several functionals alike. Growth counts as the film's where it's near its composition, the precursor doesn't go on depositing with its residues, and no one foreign solid stays favoured, with over one atom a nm² of its foreign elements on the face, through all the doses (in unlimited growth, the precursor's) of the last cycle, or of most of the last ones where they swing. One usually is after some dose, so a real film may be impure. Growth doesn't count as self-limited where a longer dose of the precursor, or of a co-reactant with Al or Zn, was found to raise the deposit steeply, to several layers. All four functionals put every checked deposition from a halide, a carbonyl or RuO4 too far uphill, by about half of its enthalpy's mean size, so a lack of growth, or etching, may be false even where they agree. This model missed our pass mark against published processes (70% of each outcome right, and temperatures within 50 K, better than guessing their median and 75% in order). So did an earlier version, whose cases guided its changes. It ran at its own doses, on flat faces, and is fitted to no case, but wasn't built blind to any. Growth counted, self-limited or not, at any temperature that the paper tried, unless one foreign solid stayed favoured. The figures are rev-vdW-DF2's. Its new cases are too few for a pass. Of 6 processes that grew the metal, it grew it in 3, but all of those are just old cases with one more dose. In 6 that grew an oxide or a nitride, it grew no metal, but nothing else either. For 7 precursors, its temperatures of decomposition were a mean 219 K from the published ones (42% of the absolute temperature; +162 K with its sign), or 120 K (23%; +40 K) if their carbon can become graphite, against 85 K for guessing their median. Many of the published ones are only upper bounds, and one is disputed. On the old cases, which are no test of the changes, it grew the metal in 19 of the 24 that did (RPBE in 4, and rev-vdW-DF2 in 2 if every adsorbate crowds every other), and wrongly in 3 of the 11 that didn't. It was off by 78 K (16%; +58 K) in 18 lowest reported temperatures of growth, against 47 K for guessing, and by 267 K (50%; +255 K) in 8 of decomposition, or 126 K (24%; +37 K) with graphite, against 86 K. Temperatures outside 50 to 650 °C count as those ends, and without graphite 9 of the 15 precursors didn't decompose below 650 °C. Most of the processes that grew the metal burn the ligands of Ru, Rh or Ir, and none confirms the model's growth from a chloride, or of a silicide or an aluminide. The model also missed our pass mark on published processes for Co, Cu, Ni, Pt, W and four nitrides, with no silicide or aluminide among them. They were listed beforehand, but the model was then changed after runs on closely related cycles, and a few weren't calculated. In rev-vdW-DF2 it grew the metal in 13 of 15 that did (7 if every adsorbate crowds every other, and 4 in RPBE), though two of those were only a Cu precursor's own decomposition. The count stayed at 13 until more of nitrogen's steps were added, which made it 14, but that came after these results had been seen, so the gain is no test. It grew the metal in just 2 of 12 more that had been set aside as poorer tests. It grew a conducting nitride in 2 of 10 that did, and only from 450 °C. Of 28 that gave an oxide, another nitride or nothing, it wrongly grew the conductor in 11 (4 with that crowding), and nothing in 14. With O₂ or O₃ as the only co-reactant, all 12 processes of Co, Cu, Ni and W really gave oxides, but it gave the metal in 7. It was off by a mean 122 K (23% of the absolute temperature; +89 K with its sign) in 11 lowest reported temperatures of growth, most of all on the nitrides, against 79 K for guessing their median. In 11 temperatures of decomposition, many only bounds and none on Cu or Ni, it was off by 264 K (51%; +264 K), or 135 K (26%; +84 K) with graphite, against 66 K. Those figures count as 650 °C the 2 that didn't grow below that, and the 7 that didn't decompose (1 with graphite)."], "members": [{"member": "Nb(CH3)3Cl2", "note": "No temperature can be given in RPBE. Any metal from the precursor by itself grows at this compound face's rates, though it would soon cover the face, so such growth may be false. The precursor's carbon has no sink in the model's main runs, so any that stays shuts the face, and limits the growth by assumption. A lack of deposition by the precursor alone, or a window's upper end, is therefore no sign that it's stable. In the other limit, if its carbon can also become graphite with no barrier, which may be too easy, the precursor alone first goes on depositing at 300 °C in rev-vdW-DF2.", "rev-vdW-DF2": 573.0, "r²SCAN+rVV10": 648.0, "optB88-vdW": 598.0}, {"member": "Nb(CH3O)5", "note": "No temperature can be given in rev-vdW-DF2, r²SCAN+rVV10, optB88-vdW and RPBE. The precursor's carbon has no sink in the model's main runs, so any that stays shuts the face, and limits the growth by assumption. A lack of deposition by the precursor alone, or a window's upper end, is therefore no sign that it's stable. In the other limit, if its carbon can also become graphite with no barrier, which may be too easy, the precursor alone still stops up to 650 °C in rev-vdW-DF2. Other residues, or fragments that don't reach bare C, can still shut the face, so that is no sign of stability either. Near or below the simulated amounts of O*, DFT's layers rebuild the face or react, so their saturation is unsure, and a real face may go on reacting."}, {"member": "Nb(N(CH3)2)5", "note": "No temperature can be given in RPBE. Any metal from the precursor by itself grows at this compound face's rates, though it would soon cover the face, so such growth may be false. The precursor's carbon has no sink in the model's main runs, so any that stays shuts the face, and limits the growth by assumption. A lack of deposition by the precursor alone, or a window's upper end, is therefore no sign that it's stable. In the other limit, if its carbon can also become graphite with no barrier, which may be too easy, the precursor alone first goes on depositing at 475 °C in rev-vdW-DF2. Near or below the simulated amounts of NH* and N*, DFT's layers rebuild the face or react, so their saturation is unsure, and a real face may go on reacting.", "rev-vdW-DF2": 748.0, "r²SCAN+rVV10": 673.0, "optB88-vdW": 673.0}, {"member": "NbCp(CO)4", "note": "No temperature can be given in r²SCAN+rVV10 and RPBE. The precursor's carbon has no sink in the model's main runs, so any that stays shuts the face, and limits the growth by assumption. A lack of deposition by the precursor alone, or a window's upper end, is therefore no sign that it's stable. In the other limit, if its carbon can also become graphite with no barrier, which may be too easy, the precursor alone first goes on depositing at 650 °C in rev-vdW-DF2. Near or below the simulated amounts of Nb(Cp)*, DFT's layers rebuild the face or react, so their saturation is unsure, and a real face may go on reacting.", "rev-vdW-DF2": 923.0, "optB88-vdW": 898.0}, {"member": "NbH3Cp2", "note": "No temperature can be given in r²SCAN+rVV10 and RPBE. The precursor's carbon has no sink in the model's main runs, so any that stays shuts the face, and limits the growth by assumption. A lack of deposition by the precursor alone, or a window's upper end, is therefore no sign that it's stable. In the other limit, if its carbon can also become graphite with no barrier, which may be too easy, the precursor alone first goes on depositing at 625 °C in rev-vdW-DF2. Near or below the simulated amounts of Nb(Cp)*, DFT's layers rebuild the face or react, so their saturation is unsure, and a real face may go on reacting.", "rev-vdW-DF2": 898.0, "optB88-vdW": 898.0}], "agreement": {"margin": 25.0, "all methods": {"on_each_member's_sign": {"agree": 4, "disagree": 0}, "on_each_pair's_order": {"agree": 4, "disagree": 0, "too_close_to_tell": 2}}, "optB88-vdW against rev-vdW-DF2": {"on_each_member's_sign": {"agree": 4, "disagree": 0}, "on_each_pair's_order": {"agree": 5, "disagree": 0, "too_close_to_tell": 1}, "mean_difference": -18.8, "mean_absolute_difference_as_percent_of_the_mean_size": 4.0, "mean_absolute_difference_in_changes_between_members_as_percent_of_their_mean_size": 27.1}, "r²SCAN+rVV10 against rev-vdW-DF2": {"on_each_member's_sign": {"agree": 2, "disagree": 0}, "on_each_pair's_order": {"agree": 0, "disagree": 0, "too_close_to_tell": 1}, "mean_difference": 0.0, "mean_absolute_difference_as_percent_of_the_mean_size": 11.4, "mean_absolute_difference_in_changes_between_members_as_percent_of_their_mean_size": 85.7}}}, {"quantity": "the width of the film's window of self-limited growth up to 400 °C, in K (25 for each temperature in it)", "methods_and_checks": ["Our own mean-field simulations of thermal ALD on one face of the film, every 25 °C from 50 to 650 °C, with rate constants from plane-wave DFT: rev-vdW-DF2's structures and vibrations, and each functional's single points. The model has only the film's own surface and buries free carbon only where a quantity says so, so it can miss the decomposition that ends a real window. It assumes that by-products never return, so that an uphill cycle can run, that a dose of Si or B limits itself, and that just one layer of a compound film can react in a cycle, and mixes freely. It also assumes that H and a co-reactant's own species don't crowd the precursor's, though in DFT's layers they do. Many windows rest on that, so a note gives rev-vdW-DF2's value with shared crowding where it differs. Each cycle has its own list of steps, whose choice can change a carbon-bearing precursor's growth hundreds of times, and decide whether there is any. A full layer can jam, since a step's products need their whole size in it, which can give a false lack of growth. Growth can be very sensitive to those sizes: making one residue 7% smaller cut one cycle's a hundredfold, and giving fragments that differ only in H their own sizes, in place of one, moved some onsets by over 200 K, in several functionals alike. Growth counts as the film's where it's near its composition, the precursor doesn't go on depositing with its residues, and no one foreign solid stays favoured, with over one atom a nm² of its foreign elements on the face, through all the doses (in unlimited growth, the precursor's) of the last cycle, or of most of the last ones where they swing. One usually is after some dose, so a real film may be impure. Growth doesn't count as self-limited where a longer dose of the precursor, or of a co-reactant with Al or Zn, was found to raise the deposit steeply, to several layers. All four functionals put every checked deposition from a halide, a carbonyl or RuO4 too far uphill, by about half of its enthalpy's mean size, so a lack of growth, or etching, may be false even where they agree. This model missed our pass mark against published processes (70% of each outcome right, and temperatures within 50 K, better than guessing their median and 75% in order). So did an earlier version, whose cases guided its changes. It ran at its own doses, on flat faces, and is fitted to no case, but wasn't built blind to any. Growth counted, self-limited or not, at any temperature that the paper tried, unless one foreign solid stayed favoured. The figures are rev-vdW-DF2's. Its new cases are too few for a pass. Of 6 processes that grew the metal, it grew it in 3, but all of those are just old cases with one more dose. In 6 that grew an oxide or a nitride, it grew no metal, but nothing else either. For 7 precursors, its temperatures of decomposition were a mean 219 K from the published ones (42% of the absolute temperature; +162 K with its sign), or 120 K (23%; +40 K) if their carbon can become graphite, against 85 K for guessing their median. Many of the published ones are only upper bounds, and one is disputed. On the old cases, which are no test of the changes, it grew the metal in 19 of the 24 that did (RPBE in 4, and rev-vdW-DF2 in 2 if every adsorbate crowds every other), and wrongly in 3 of the 11 that didn't. It was off by 78 K (16%; +58 K) in 18 lowest reported temperatures of growth, against 47 K for guessing, and by 267 K (50%; +255 K) in 8 of decomposition, or 126 K (24%; +37 K) with graphite, against 86 K. Temperatures outside 50 to 650 °C count as those ends, and without graphite 9 of the 15 precursors didn't decompose below 650 °C. Most of the processes that grew the metal burn the ligands of Ru, Rh or Ir, and none confirms the model's growth from a chloride, or of a silicide or an aluminide. The model also missed our pass mark on published processes for Co, Cu, Ni, Pt, W and four nitrides, with no silicide or aluminide among them. They were listed beforehand, but the model was then changed after runs on closely related cycles, and a few weren't calculated. In rev-vdW-DF2 it grew the metal in 13 of 15 that did (7 if every adsorbate crowds every other, and 4 in RPBE), though two of those were only a Cu precursor's own decomposition. The count stayed at 13 until more of nitrogen's steps were added, which made it 14, but that came after these results had been seen, so the gain is no test. It grew the metal in just 2 of 12 more that had been set aside as poorer tests. It grew a conducting nitride in 2 of 10 that did, and only from 450 °C. Of 28 that gave an oxide, another nitride or nothing, it wrongly grew the conductor in 11 (4 with that crowding), and nothing in 14. With O₂ or O₃ as the only co-reactant, all 12 processes of Co, Cu, Ni and W really gave oxides, but it gave the metal in 7. It was off by a mean 122 K (23% of the absolute temperature; +89 K with its sign) in 11 lowest reported temperatures of growth, most of all on the nitrides, against 79 K for guessing their median. In 11 temperatures of decomposition, many only bounds and none on Cu or Ni, it was off by 264 K (51%; +264 K), or 135 K (26%; +84 K) with graphite, against 66 K. Those figures count as 650 °C the 2 that didn't grow below that, and the 7 that didn't decompose (1 with graphite)."], "members": [{"member": "Nb(CH3)3Cl2", "note": "Any metal from the precursor by itself grows at this compound face's rates, though it would soon cover the face, so such growth may be false. The precursor's carbon has no sink in the model's main runs, so any that stays shuts the face, and limits the growth by assumption. A lack of deposition by the precursor alone, or a window's upper end, is therefore no sign that it's stable. In the other limit, if its carbon can also become graphite with no barrier, which may be too easy, the precursor alone first goes on depositing at 300 °C in rev-vdW-DF2. Near or below the simulated amounts of Si*, DFT's layers rebuild the face or react, so their saturation is unsure, and a real face may go on reacting.", "rev-vdW-DF2": 0.0, "r²SCAN+rVV10": 0.0, "optB88-vdW": 0.0, "RPBE": 0.0}, {"member": "Nb(CH3O)5", "note": "The precursor's carbon has no sink in the model's main runs, so any that stays shuts the face, and limits the growth by assumption. A lack of deposition by the precursor alone, or a window's upper end, is therefore no sign that it's stable. In the other limit, if its carbon can also become graphite with no barrier, which may be too easy, the precursor alone still stops up to 650 °C in rev-vdW-DF2. Other residues, or fragments that don't reach bare C, can still shut the face, so that is no sign of stability either. Near or below the simulated amounts of O* and Si*, DFT's layers rebuild the face or react, so their saturation is unsure, and a real face may go on reacting.", "rev-vdW-DF2": 0.0, "r²SCAN+rVV10": 0.0, "optB88-vdW": 0.0, "RPBE": 0.0}, {"member": "Nb(N(CH3)2)5", "note": "Any metal from the precursor by itself grows at this compound face's rates, though it would soon cover the face, so such growth may be false. The precursor's carbon has no sink in the model's main runs, so any that stays shuts the face, and limits the growth by assumption. A lack of deposition by the precursor alone, or a window's upper end, is therefore no sign that it's stable. In the other limit, if its carbon can also become graphite with no barrier, which may be too easy, the precursor alone first goes on depositing at 475 °C in rev-vdW-DF2. Near or below the simulated amounts of NH*, N* and Si*, DFT's layers rebuild the face or react, so their saturation is unsure, and a real face may go on reacting.", "rev-vdW-DF2": 0.0, "r²SCAN+rVV10": 0.0, "optB88-vdW": 0.0, "RPBE": 0.0}, {"member": "NbBr5", "note": "That rate is an upper bound, and the pressure can be several powers of ten off, so any etching, onset or end of growth there is unsure. Such swings need the model's uniform layer, and may not be real. In rev-vdW-DF2 at 175 to 400 °C a dose converts or removes nearly all of the main solid in the one layer within reach, so with a deeper reach it might go on. Near or below the simulated amounts of Br* and Si*, DFT's layers rebuild the face or react, so their saturation is unsure, and a real face may go on reacting.", "rev-vdW-DF2": 0.0, "r²SCAN+rVV10": 0.0, "optB88-vdW": 0.0, "RPBE": 0.0}, {"member": "NbCl5", "note": "With shared crowding, 50 K. That rate is an upper bound, and the pressure can be several powers of ten off, so any etching, onset or end of growth there is unsure. Whether the film grows up to 400 °C in rev-vdW-DF2 is reversed if a metal atom can join or leave the film with one halogen, as at a kink. In rev-vdW-DF2 at 200 to 400 °C a dose converts or removes nearly all of the main solid in the one layer within reach, so with a deeper reach it might go on. Near or below the simulated amounts of Cl* and Si*, DFT's layers rebuild the face or react, so their saturation is unsure, and a real face may go on reacting.", "rev-vdW-DF2": 0.0, "r²SCAN+rVV10": 0.0, "optB88-vdW": 0.0}, {"member": "NbCp(CO)4", "note": "The precursor's carbon has no sink in the model's main runs, so any that stays shuts the face, and limits the growth by assumption. A lack of deposition by the precursor alone, or a window's upper end, is therefore no sign that it's stable. In the other limit, if its carbon can also become graphite with no barrier, which may be too easy, the precursor alone first goes on depositing at 650 °C in rev-vdW-DF2. Near or below the simulated amounts of Nb(Cp)* and Si*, DFT's layers rebuild the face or react, so their saturation is unsure, and a real face may go on reacting.", "rev-vdW-DF2": 0.0, "r²SCAN+rVV10": 0.0, "optB88-vdW": 0.0, "RPBE": 0.0}, {"member": "NbF5", "note": "With shared crowding, 275 K. In rev-vdW-DF2 at 150 to 400 °C a dose converts or removes nearly all of the main solid in the one layer within reach, so with a deeper reach it might go on. Near or below the simulated amounts of H* and Si*, DFT's layers rebuild the face or react, so their saturation is unsure, and a real face may go on reacting.", "rev-vdW-DF2": 300.0, "r²SCAN+rVV10": 275.0, "optB88-vdW": 375.0, "RPBE": 0.0}, {"member": "NbH3Cp2", "note": "The precursor's carbon has no sink in the model's main runs, so any that stays shuts the face, and limits the growth by assumption. A lack of deposition by the precursor alone, or a window's upper end, is therefore no sign that it's stable. In the other limit, if its carbon can also become graphite with no barrier, which may be too easy, the precursor alone first goes on depositing at 625 °C in rev-vdW-DF2. Near or below the simulated amounts of Nb(Cp)* and Si*, DFT's layers rebuild the face or react, so their saturation is unsure, and a real face may go on reacting.", "rev-vdW-DF2": 0.0, "r²SCAN+rVV10": 0.0, "optB88-vdW": 0.0, "RPBE": 0.0}, {"member": "NbI5", "note": "With shared crowding, 0 K. NbI4 leaves as fast as its vapour pressure in the model allows at 75 to 150 °C in rev-vdW-DF2; 75 to 125 °C in r²SCAN+rVV10; 125 to 200 °C in optB88-vdW. That rate is an upper bound, and the pressure can be several powers of ten off, so any etching, onset or end of growth there is unsure. In rev-vdW-DF2 NbI5's dose is over 10,000 times its vapour pressure at 50 to 75 °C, so it would probably just condense there. The model doesn't let it, so any growth there may be false. In rev-vdW-DF2 at 150 to 400 °C a dose converts or removes nearly all of the main solid in the one layer within reach, so with a deeper reach it might go on. Near or below the simulated amounts of H*, I* and Si*, DFT's layers rebuild the face or react, so their saturation is unsure, and a real face may go on reacting.", "rev-vdW-DF2": 50.0, "r²SCAN+rVV10": 0.0, "RPBE": 0.0}]}]}